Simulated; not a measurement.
{"series": "Thermal ALD from Ti(C6H6)2 and Si2H6", "what_changes": "the film or its face", "about": "These values are gathered from the members' own records, and the series may have further members that aren't given here. A pair of members is compared in the methods that have both. The methods disagree on it if two put it in opposite orders, each by more than any stated margin, and it's otherwise too close to tell if one is within that margin. Signs are counted likewise. A percentage is null where the mean size is within the margin. Agreement between methods doesn't show that they're right.", "quantities": [{"quantity": "the lowest temperature at which the precursor by itself goes on depositing its metal, or a carbide, nitride, oxide or phosphide of it, in K", "methods_and_checks": ["Our own mean-field simulations of thermal ALD on one face of the film, every 25 °C from 50 to 650 °C, with rate constants from plane-wave DFT: rev-vdW-DF2's structures and vibrations, and each functional's single points. Doses are 10 Pa of the precursor for 2 s and 100 Pa of each co-reactant for 10 s. optB88-vdW is close kin to rev-vdW-DF2, and RPBE has no dispersion, which can give a molecule a false barrier to landing. The model has only the film's own surface and buries free carbon only where a quantity says so, so it can miss the decomposition that ends a real window. It assumes that by-products never return, so that an uphill cycle can run, that a dose of Si or B limits itself, and that just one layer of a compound film can react in a cycle, and mixes freely. It also assumes that H and a co-reactant's own species don't crowd the precursor's, though in DFT's layers they do. Many windows rest on that, so a note gives rev-vdW-DF2's value with shared crowding where it differs. Each cycle has its own list of steps, whose choice can change a carbon-bearing precursor's growth hundreds of times, and decide whether there is any. A full layer can jam, since a step's products need their whole size in it, which can give a false lack of growth. Growth can be very sensitive to those sizes: making one residue 7% smaller cut one cycle's a hundredfold, and giving fragments that differ only in H their own sizes, in place of one, moved some onsets by over 200 K, in several functionals alike. Growth counts as the film's where it's near its composition, the precursor doesn't go on depositing with its residues, and no one foreign solid stays favoured, with over one atom a nm² of its foreign elements on the face, through all the doses (in unlimited growth, the precursor's) of the last cycle, or of most of the last ones where they swing. One usually is after some dose, so a real film may be impure. Growth doesn't count as self-limited where a longer dose of the precursor, or of a co-reactant with Al or Zn, was found to raise the deposit steeply, to several layers. All four functionals put every checked deposition from a halide, a carbonyl or RuO4 too far uphill, by about half of its enthalpy's mean size, so a lack of growth, or etching, may be false even where they agree. This model missed our pass mark against published processes (70% of each outcome right, and temperatures within 50 K, better than guessing their median and 75% in order). So did an earlier version, whose cases guided its changes. It ran at its own doses, on flat faces, and is fitted to no case, but wasn't built blind to any. Growth counted, self-limited or not, at any temperature that the paper tried, unless one foreign solid stayed favoured. The figures are rev-vdW-DF2's. Its new cases are too few for a pass. Of 6 processes that grew the metal, it grew it in 3, but all of those are just old cases with one more dose. In 6 that grew an oxide or a nitride, it grew no metal, but nothing else either. For 7 precursors, its temperatures of decomposition were a mean 219 K from the published ones (42% of the absolute temperature; +162 K with its sign), or 120 K (23%; +40 K) if their carbon can become graphite, against 85 K for guessing their median. Many of the published ones are only upper bounds, and one is disputed. On the old cases, which are no test of the changes, it grew the metal in 19 of the 24 that did (RPBE in 4, and rev-vdW-DF2 in 2 if every adsorbate crowds every other), and wrongly in 3 of the 11 that didn't. It was off by 78 K (16%; +58 K) in 18 lowest reported temperatures of growth, against 47 K for guessing, and by 267 K (50%; +255 K) in 8 of decomposition, or 126 K (24%; +37 K) with graphite, against 86 K. Temperatures outside 50 to 650 °C count as those ends, and without graphite 9 of the 15 precursors didn't decompose below 650 °C. Most of the processes that grew the metal burn the ligands of Ru, Rh or Ir, and none confirms the model's growth from a chloride, or of a silicide or an aluminide. The model also missed our pass mark on published processes for Co, Cu, Ni, Pt, W and four nitrides, with no silicide or aluminide among them. They were listed beforehand, but the model was then changed after runs on closely related cycles, and a few weren't calculated. In rev-vdW-DF2 it grew the metal in 13 of 15 that did (7 if every adsorbate crowds every other, and 4 in RPBE), though two of those were only a Cu precursor's own decomposition. The count stayed at 13 until more of nitrogen's steps were added, which made it 14, but that came after these results had been seen, so the gain is no test. It grew the metal in just 2 of 12 more that had been set aside as poorer tests. It grew a conducting nitride in 2 of 10 that did, and only from 450 °C. Of 28 that gave an oxide, another nitride or nothing, it wrongly grew the conductor in 11 (4 with that crowding), and nothing in 14. With O₂ or O₃ as the only co-reactant, all 12 processes of Co, Cu, Ni and W really gave oxides, but it gave the metal in 7. It was off by a mean 122 K (23% of the absolute temperature; +89 K with its sign) in 11 lowest reported temperatures of growth, most of all on the nitrides, against 79 K for guessing their median. In 11 temperatures of decomposition, many only bounds and none on Cu or Ni, it was off by 264 K (51%; +264 K), or 135 K (26%; +84 K) with graphite, against 66 K. Those figures count as 650 °C the 2 that didn't grow below that, and the 7 that didn't decompose (1 with graphite)."], "members": [{"member": "C49-TiSi₂(021)", "note": "No temperature can be given in r²SCAN+rVV10 and RPBE. With shared crowding, 823 K. Any metal from the precursor by itself grows at this compound face's rates, though it would soon cover the face, so such growth may be false. The precursor's carbon has no sink in the model's main runs, so any that stays shuts the face, and limits the growth by assumption. A lack of deposition by the precursor alone, or a window's upper end, is therefore no sign that it's stable. In the other limit, if its carbon can also become graphite with no barrier, which may be too easy, the precursor alone first goes on depositing at 400 °C in rev-vdW-DF2. Only bare C atoms and chains become graphite, so any other fragments can jam the face, and delay that by over 100 K.", "rev-vdW-DF2": 898.0, "optB88-vdW": 798.0}, {"member": "C54-TiSi₂(111)", "note": "No temperature can be given in rev-vdW-DF2, r²SCAN+rVV10, optB88-vdW and RPBE. The precursor's carbon has no sink in the model's main runs, so any that stays shuts the face, and limits the growth by assumption. A lack of deposition by the precursor alone, or a window's upper end, is therefore no sign that it's stable. In the other limit, if its carbon can also become graphite with no barrier, which may be too easy, the precursor alone first goes on depositing at 425 °C in rev-vdW-DF2. Only bare C atoms and chains become graphite, so any other fragments can jam the face, and delay that by over 100 K."}, {"member": "C54-TiSi₂(131)", "note": "No temperature can be given in rev-vdW-DF2, r²SCAN+rVV10, optB88-vdW and RPBE. The precursor's carbon has no sink in the model's main runs, so any that stays shuts the face, and limits the growth by assumption. A lack of deposition by the precursor alone, or a window's upper end, is therefore no sign that it's stable. In the other limit, if its carbon can also become graphite with no barrier, which may be too easy, the precursor alone first goes on depositing at 325 °C in rev-vdW-DF2. Only bare C atoms and chains become graphite, so any other fragments can jam the face, and delay that by over 100 K."}, {"member": "TiSi(210)", "note": "No temperature can be given in rev-vdW-DF2, r²SCAN+rVV10, optB88-vdW and RPBE. The precursor's carbon has no sink in the model's main runs, so any that stays shuts the face, and limits the growth by assumption. A lack of deposition by the precursor alone, or a window's upper end, is therefore no sign that it's stable. In the other limit, if its carbon can also become graphite with no barrier, which may be too easy, the precursor alone first goes on depositing at 425 °C in rev-vdW-DF2. Only bare C atoms and chains become graphite, so any other fragments can jam the face, and delay that by over 100 K."}, {"member": "Ti₅Si₃(0001)", "note": "No temperature can be given in rev-vdW-DF2, r²SCAN+rVV10 and optB88-vdW. With shared crowding, 523 K. Any metal from the precursor by itself grows at this compound face's rates, though it would soon cover the face, so such growth may be false. The precursor's carbon has no sink in the model's main runs, so any that stays shuts the face, and limits the growth by assumption. A lack of deposition by the precursor alone, or a window's upper end, is therefore no sign that it's stable. In the other limit, if its carbon can also become graphite with no barrier, which may be too easy, the precursor alone still stops up to 650 °C in rev-vdW-DF2. Other residues, or fragments that don't reach bare C, can still shut the face, so that is no sign of stability either.", "RPBE": 398.0}]}, {"quantity": "the lowest temperature at which one dose of the precursor by itself leaves a C atom a nm² in broken ligands, in K", "methods_and_checks": ["Our own mean-field simulations of thermal ALD on one face of the film, every 25 °C from 50 to 650 °C, with rate constants from plane-wave DFT: rev-vdW-DF2's structures and vibrations, and each functional's single points. Doses are 10 Pa of the precursor for 2 s and 100 Pa of each co-reactant for 10 s. optB88-vdW is close kin to rev-vdW-DF2, and RPBE has no dispersion, which can give a molecule a false barrier to landing. The model has only the film's own surface and buries free carbon only where a quantity says so, so it can miss the decomposition that ends a real window. It assumes that by-products never return, so that an uphill cycle can run, that a dose of Si or B limits itself, and that just one layer of a compound film can react in a cycle, and mixes freely. It also assumes that H and a co-reactant's own species don't crowd the precursor's, though in DFT's layers they do. Many windows rest on that, so a note gives rev-vdW-DF2's value with shared crowding where it differs. Each cycle has its own list of steps, whose choice can change a carbon-bearing precursor's growth hundreds of times, and decide whether there is any. A full layer can jam, since a step's products need their whole size in it, which can give a false lack of growth. Growth can be very sensitive to those sizes: making one residue 7% smaller cut one cycle's a hundredfold, and giving fragments that differ only in H their own sizes, in place of one, moved some onsets by over 200 K, in several functionals alike. Growth counts as the film's where it's near its composition, the precursor doesn't go on depositing with its residues, and no one foreign solid stays favoured, with over one atom a nm² of its foreign elements on the face, through all the doses (in unlimited growth, the precursor's) of the last cycle, or of most of the last ones where they swing. One usually is after some dose, so a real film may be impure. Growth doesn't count as self-limited where a longer dose of the precursor, or of a co-reactant with Al or Zn, was found to raise the deposit steeply, to several layers. All four functionals put every checked deposition from a halide, a carbonyl or RuO4 too far uphill, by about half of its enthalpy's mean size, so a lack of growth, or etching, may be false even where they agree. This model missed our pass mark against published processes (70% of each outcome right, and temperatures within 50 K, better than guessing their median and 75% in order). So did an earlier version, whose cases guided its changes. It ran at its own doses, on flat faces, and is fitted to no case, but wasn't built blind to any. Growth counted, self-limited or not, at any temperature that the paper tried, unless one foreign solid stayed favoured. The figures are rev-vdW-DF2's. Its new cases are too few for a pass. Of 6 processes that grew the metal, it grew it in 3, but all of those are just old cases with one more dose. In 6 that grew an oxide or a nitride, it grew no metal, but nothing else either. For 7 precursors, its temperatures of decomposition were a mean 219 K from the published ones (42% of the absolute temperature; +162 K with its sign), or 120 K (23%; +40 K) if their carbon can become graphite, against 85 K for guessing their median. Many of the published ones are only upper bounds, and one is disputed. On the old cases, which are no test of the changes, it grew the metal in 19 of the 24 that did (RPBE in 4, and rev-vdW-DF2 in 2 if every adsorbate crowds every other), and wrongly in 3 of the 11 that didn't. It was off by 78 K (16%; +58 K) in 18 lowest reported temperatures of growth, against 47 K for guessing, and by 267 K (50%; +255 K) in 8 of decomposition, or 126 K (24%; +37 K) with graphite, against 86 K. Temperatures outside 50 to 650 °C count as those ends, and without graphite 9 of the 15 precursors didn't decompose below 650 °C. Most of the processes that grew the metal burn the ligands of Ru, Rh or Ir, and none confirms the model's growth from a chloride, or of a silicide or an aluminide. The model also missed our pass mark on published processes for Co, Cu, Ni, Pt, W and four nitrides, with no silicide or aluminide among them. They were listed beforehand, but the model was then changed after runs on closely related cycles, and a few weren't calculated. In rev-vdW-DF2 it grew the metal in 13 of 15 that did (7 if every adsorbate crowds every other, and 4 in RPBE), though two of those were only a Cu precursor's own decomposition. The count stayed at 13 until more of nitrogen's steps were added, which made it 14, but that came after these results had been seen, so the gain is no test. It grew the metal in just 2 of 12 more that had been set aside as poorer tests. It grew a conducting nitride in 2 of 10 that did, and only from 450 °C. Of 28 that gave an oxide, another nitride or nothing, it wrongly grew the conductor in 11 (4 with that crowding), and nothing in 14. With O₂ or O₃ as the only co-reactant, all 12 processes of Co, Cu, Ni and W really gave oxides, but it gave the metal in 7. It was off by a mean 122 K (23% of the absolute temperature; +89 K with its sign) in 11 lowest reported temperatures of growth, most of all on the nitrides, against 79 K for guessing their median. In 11 temperatures of decomposition, many only bounds and none on Cu or Ni, it was off by 264 K (51%; +264 K), or 135 K (26%; +84 K) with graphite, against 66 K. Those figures count as 650 °C the 2 that didn't grow below that, and the 7 that didn't decompose (1 with graphite)."], "members": [{"member": "C49-TiSi₂(021)", "note": "None up to 923 K in RPBE. With shared crowding, 648 K. Any metal from the precursor by itself grows at this compound face's rates, though it would soon cover the face, so such growth may be false. The precursor's carbon has no sink in the model's main runs, so any that stays shuts the face, and limits the growth by assumption. A lack of deposition by the precursor alone, or a window's upper end, is therefore no sign that it's stable. In the other limit, if its carbon can also become graphite with no barrier, which may be too easy, the precursor alone first goes on depositing at 400 °C in rev-vdW-DF2. Only bare C atoms and chains become graphite, so any other fragments can jam the face, and delay that by over 100 K.", "rev-vdW-DF2": 623.0, "r²SCAN+rVV10": 673.0, "optB88-vdW": 673.0}, {"member": "C54-TiSi₂(111)", "note": "None up to 923 K in RPBE. Perhaps lower in rev-vdW-DF2, r²SCAN+rVV10 and optB88-vdW. The precursor's carbon has no sink in the model's main runs, so any that stays shuts the face, and limits the growth by assumption. A lack of deposition by the precursor alone, or a window's upper end, is therefore no sign that it's stable. In the other limit, if its carbon can also become graphite with no barrier, which may be too easy, the precursor alone first goes on depositing at 425 °C in rev-vdW-DF2. Only bare C atoms and chains become graphite, so any other fragments can jam the face, and delay that by over 100 K.", "rev-vdW-DF2": 323.0, "r²SCAN+rVV10": 323.0, "optB88-vdW": 323.0}, {"member": "C54-TiSi₂(131)", "note": "None up to 923 K in RPBE. Perhaps lower in rev-vdW-DF2, r²SCAN+rVV10 and optB88-vdW. The precursor's carbon has no sink in the model's main runs, so any that stays shuts the face, and limits the growth by assumption. A lack of deposition by the precursor alone, or a window's upper end, is therefore no sign that it's stable. In the other limit, if its carbon can also become graphite with no barrier, which may be too easy, the precursor alone first goes on depositing at 325 °C in rev-vdW-DF2. Only bare C atoms and chains become graphite, so any other fragments can jam the face, and delay that by over 100 K.", "rev-vdW-DF2": 323.0, "r²SCAN+rVV10": 323.0, "optB88-vdW": 323.0}, {"member": "TiSi(210)", "note": "None up to 923 K in RPBE. Perhaps lower in rev-vdW-DF2, r²SCAN+rVV10 and optB88-vdW. The precursor's carbon has no sink in the model's main runs, so any that stays shuts the face, and limits the growth by assumption. A lack of deposition by the precursor alone, or a window's upper end, is therefore no sign that it's stable. In the other limit, if its carbon can also become graphite with no barrier, which may be too easy, the precursor alone first goes on depositing at 425 °C in rev-vdW-DF2. Only bare C atoms and chains become graphite, so any other fragments can jam the face, and delay that by over 100 K.", "rev-vdW-DF2": 323.0, "r²SCAN+rVV10": 323.0, "optB88-vdW": 323.0}, {"member": "Ti₅Si₃(0001)", "note": "Perhaps lower in rev-vdW-DF2, r²SCAN+rVV10, optB88-vdW and RPBE. Any metal from the precursor by itself grows at this compound face's rates, though it would soon cover the face, so such growth may be false. The precursor's carbon has no sink in the model's main runs, so any that stays shuts the face, and limits the growth by assumption. A lack of deposition by the precursor alone, or a window's upper end, is therefore no sign that it's stable. In the other limit, if its carbon can also become graphite with no barrier, which may be too easy, the precursor alone still stops up to 650 °C in rev-vdW-DF2. Other residues, or fragments that don't reach bare C, can still shut the face, so that is no sign of stability either.", "rev-vdW-DF2": 323.0, "r²SCAN+rVV10": 323.0, "optB88-vdW": 323.0, "RPBE": 323.0}], "agreement": {"margin": 25.0, "all methods but RPBE": {"on_each_member's_sign": {"agree": 5, "disagree": 0}, "on_each_pair's_order": {"agree": 4, "disagree": 0, "too_close_to_tell": 6}}, "all methods": {"on_each_member's_sign": {"agree": 5, "disagree": 0}, "on_each_pair's_order": {"agree": 4, "disagree": 0, "too_close_to_tell": 6}}, "r²SCAN+rVV10 against rev-vdW-DF2": {"on_each_member's_sign": {"agree": 5, "disagree": 0}, "on_each_pair's_order": {"agree": 4, "disagree": 0, "too_close_to_tell": 6}, "mean_difference": 10.0, "mean_absolute_difference_as_percent_of_the_mean_size": 2.6, "mean_absolute_difference_in_changes_between_members_as_percent_of_their_mean_size": 16.7}, "optB88-vdW against rev-vdW-DF2": {"on_each_member's_sign": {"agree": 5, "disagree": 0}, "on_each_pair's_order": {"agree": 4, "disagree": 0, "too_close_to_tell": 6}, "mean_difference": 10.0, "mean_absolute_difference_as_percent_of_the_mean_size": 2.6, "mean_absolute_difference_in_changes_between_members_as_percent_of_their_mean_size": 16.7}}}, {"quantity": "the lowest temperature at which the precursor by itself goes on depositing if its carbon can also become graphite with no barrier, in K", "methods_and_checks": ["Our own mean-field simulations of thermal ALD on one face of the film, every 25 °C from 50 to 650 °C, with rate constants from plane-wave DFT: rev-vdW-DF2's structures and vibrations, and each functional's single points. Doses are 10 Pa of the precursor for 2 s and 100 Pa of each co-reactant for 10 s. optB88-vdW is close kin to rev-vdW-DF2, and RPBE has no dispersion, which can give a molecule a false barrier to landing. The model has only the film's own surface and buries free carbon only where a quantity says so, so it can miss the decomposition that ends a real window. It assumes that by-products never return, so that an uphill cycle can run, that a dose of Si or B limits itself, and that just one layer of a compound film can react in a cycle, and mixes freely. It also assumes that H and a co-reactant's own species don't crowd the precursor's, though in DFT's layers they do. Many windows rest on that, so a note gives rev-vdW-DF2's value with shared crowding where it differs. Each cycle has its own list of steps, whose choice can change a carbon-bearing precursor's growth hundreds of times, and decide whether there is any. A full layer can jam, since a step's products need their whole size in it, which can give a false lack of growth. Growth can be very sensitive to those sizes: making one residue 7% smaller cut one cycle's a hundredfold, and giving fragments that differ only in H their own sizes, in place of one, moved some onsets by over 200 K, in several functionals alike. Growth counts as the film's where it's near its composition, the precursor doesn't go on depositing with its residues, and no one foreign solid stays favoured, with over one atom a nm² of its foreign elements on the face, through all the doses (in unlimited growth, the precursor's) of the last cycle, or of most of the last ones where they swing. One usually is after some dose, so a real film may be impure. Growth doesn't count as self-limited where a longer dose of the precursor, or of a co-reactant with Al or Zn, was found to raise the deposit steeply, to several layers. All four functionals put every checked deposition from a halide, a carbonyl or RuO4 too far uphill, by about half of its enthalpy's mean size, so a lack of growth, or etching, may be false even where they agree. This model missed our pass mark against published processes (70% of each outcome right, and temperatures within 50 K, better than guessing their median and 75% in order). So did an earlier version, whose cases guided its changes. It ran at its own doses, on flat faces, and is fitted to no case, but wasn't built blind to any. Growth counted, self-limited or not, at any temperature that the paper tried, unless one foreign solid stayed favoured. The figures are rev-vdW-DF2's. Its new cases are too few for a pass. Of 6 processes that grew the metal, it grew it in 3, but all of those are just old cases with one more dose. In 6 that grew an oxide or a nitride, it grew no metal, but nothing else either. For 7 precursors, its temperatures of decomposition were a mean 219 K from the published ones (42% of the absolute temperature; +162 K with its sign), or 120 K (23%; +40 K) if their carbon can become graphite, against 85 K for guessing their median. Many of the published ones are only upper bounds, and one is disputed. On the old cases, which are no test of the changes, it grew the metal in 19 of the 24 that did (RPBE in 4, and rev-vdW-DF2 in 2 if every adsorbate crowds every other), and wrongly in 3 of the 11 that didn't. It was off by 78 K (16%; +58 K) in 18 lowest reported temperatures of growth, against 47 K for guessing, and by 267 K (50%; +255 K) in 8 of decomposition, or 126 K (24%; +37 K) with graphite, against 86 K. Temperatures outside 50 to 650 °C count as those ends, and without graphite 9 of the 15 precursors didn't decompose below 650 °C. Most of the processes that grew the metal burn the ligands of Ru, Rh or Ir, and none confirms the model's growth from a chloride, or of a silicide or an aluminide. The model also missed our pass mark on published processes for Co, Cu, Ni, Pt, W and four nitrides, with no silicide or aluminide among them. They were listed beforehand, but the model was then changed after runs on closely related cycles, and a few weren't calculated. In rev-vdW-DF2 it grew the metal in 13 of 15 that did (7 if every adsorbate crowds every other, and 4 in RPBE), though two of those were only a Cu precursor's own decomposition. The count stayed at 13 until more of nitrogen's steps were added, which made it 14, but that came after these results had been seen, so the gain is no test. It grew the metal in just 2 of 12 more that had been set aside as poorer tests. It grew a conducting nitride in 2 of 10 that did, and only from 450 °C. Of 28 that gave an oxide, another nitride or nothing, it wrongly grew the conductor in 11 (4 with that crowding), and nothing in 14. With O₂ or O₃ as the only co-reactant, all 12 processes of Co, Cu, Ni and W really gave oxides, but it gave the metal in 7. It was off by a mean 122 K (23% of the absolute temperature; +89 K with its sign) in 11 lowest reported temperatures of growth, most of all on the nitrides, against 79 K for guessing their median. In 11 temperatures of decomposition, many only bounds and none on Cu or Ni, it was off by 264 K (51%; +264 K), or 135 K (26%; +84 K) with graphite, against 66 K. Those figures count as 650 °C the 2 that didn't grow below that, and the 7 that didn't decompose (1 with graphite)."], "members": [{"member": "C49-TiSi₂(021)", "note": "No temperature can be given in RPBE. Any metal from the precursor by itself grows at this compound face's rates, though it would soon cover the face, so such growth may be false. The precursor's carbon has no sink in the model's main runs, so any that stays shuts the face, and limits the growth by assumption. A lack of deposition by the precursor alone, or a window's upper end, is therefore no sign that it's stable. In the other limit, if its carbon can also become graphite with no barrier, which may be too easy, the precursor alone first goes on depositing at 400 °C in rev-vdW-DF2. Only bare C atoms and chains become graphite, so any other fragments can jam the face, and delay that by over 100 K.", "rev-vdW-DF2": 673.0, "r²SCAN+rVV10": 698.0, "optB88-vdW": 648.0}, {"member": "C54-TiSi₂(111)", "note": "No temperature can be given in RPBE. The precursor's carbon has no sink in the model's main runs, so any that stays shuts the face, and limits the growth by assumption. A lack of deposition by the precursor alone, or a window's upper end, is therefore no sign that it's stable. In the other limit, if its carbon can also become graphite with no barrier, which may be too easy, the precursor alone first goes on depositing at 425 °C in rev-vdW-DF2. Only bare C atoms and chains become graphite, so any other fragments can jam the face, and delay that by over 100 K.", "rev-vdW-DF2": 698.0, "r²SCAN+rVV10": 748.0, "optB88-vdW": 723.0}, {"member": "C54-TiSi₂(131)", "note": "No temperature can be given in RPBE. With shared crowding, 623 K. The precursor's carbon has no sink in the model's main runs, so any that stays shuts the face, and limits the growth by assumption. A lack of deposition by the precursor alone, or a window's upper end, is therefore no sign that it's stable. In the other limit, if its carbon can also become graphite with no barrier, which may be too easy, the precursor alone first goes on depositing at 325 °C in rev-vdW-DF2. Only bare C atoms and chains become graphite, so any other fragments can jam the face, and delay that by over 100 K.", "rev-vdW-DF2": 598.0, "r²SCAN+rVV10": 623.0, "optB88-vdW": 598.0}, {"member": "TiSi(210)", "note": "No temperature can be given in RPBE. The precursor's carbon has no sink in the model's main runs, so any that stays shuts the face, and limits the growth by assumption. A lack of deposition by the precursor alone, or a window's upper end, is therefore no sign that it's stable. In the other limit, if its carbon can also become graphite with no barrier, which may be too easy, the precursor alone first goes on depositing at 425 °C in rev-vdW-DF2. Only bare C atoms and chains become graphite, so any other fragments can jam the face, and delay that by over 100 K.", "rev-vdW-DF2": 698.0, "r²SCAN+rVV10": 698.0, "optB88-vdW": 648.0}, {"member": "Ti₅Si₃(0001)", "note": "No temperature can be given in rev-vdW-DF2, r²SCAN+rVV10 and optB88-vdW. With shared crowding, 523 K. Any metal from the precursor by itself grows at this compound face's rates, though it would soon cover the face, so such growth may be false. The precursor's carbon has no sink in the model's main runs, so any that stays shuts the face, and limits the growth by assumption. A lack of deposition by the precursor alone, or a window's upper end, is therefore no sign that it's stable. In the other limit, if its carbon can also become graphite with no barrier, which may be too easy, the precursor alone still stops up to 650 °C in rev-vdW-DF2. Other residues, or fragments that don't reach bare C, can still shut the face, so that is no sign of stability either.", "RPBE": 398.0}], "agreement": {"margin": 25.0, "all methods but RPBE": {"on_each_member's_sign": {"agree": 4, "disagree": 0}, "on_each_pair's_order": {"agree": 3, "disagree": 0, "too_close_to_tell": 3}}, "all methods": {"on_each_member's_sign": {"agree": 4, "disagree": 0}, "on_each_pair's_order": {"agree": 3, "disagree": 0, "too_close_to_tell": 3}}, "r²SCAN+rVV10 against rev-vdW-DF2": {"on_each_member's_sign": {"agree": 4, "disagree": 0}, "on_each_pair's_order": {"agree": 3, "disagree": 0, "too_close_to_tell": 3}, "mean_difference": 25.0, "mean_absolute_difference_as_percent_of_the_mean_size": 3.7, "mean_absolute_difference_in_changes_between_members_as_percent_of_their_mean_size": 46.2}, "optB88-vdW against rev-vdW-DF2": {"on_each_member's_sign": {"agree": 4, "disagree": 0}, "on_each_pair's_order": {"agree": 3, "disagree": 0, "too_close_to_tell": 3}, "mean_difference": -12.5, "mean_absolute_difference_as_percent_of_the_mean_size": 3.7, "mean_absolute_difference_in_changes_between_members_as_percent_of_their_mean_size": 76.9}}}, {"quantity": "the width of the film's window of self-limited growth up to 400 °C, in K (25 for each temperature in it)", "methods_and_checks": ["Our own mean-field simulations of thermal ALD on one face of the film, every 25 °C from 50 to 650 °C, with rate constants from plane-wave DFT: rev-vdW-DF2's structures and vibrations, and each functional's single points. Doses are 10 Pa of the precursor for 2 s and 100 Pa of each co-reactant for 10 s. optB88-vdW is close kin to rev-vdW-DF2, and RPBE has no dispersion, which can give a molecule a false barrier to landing. The model has only the film's own surface and buries free carbon only where a quantity says so, so it can miss the decomposition that ends a real window. It assumes that by-products never return, so that an uphill cycle can run, that a dose of Si or B limits itself, and that just one layer of a compound film can react in a cycle, and mixes freely. It also assumes that H and a co-reactant's own species don't crowd the precursor's, though in DFT's layers they do. Many windows rest on that, so a note gives rev-vdW-DF2's value with shared crowding where it differs. Each cycle has its own list of steps, whose choice can change a carbon-bearing precursor's growth hundreds of times, and decide whether there is any. A full layer can jam, since a step's products need their whole size in it, which can give a false lack of growth. Growth can be very sensitive to those sizes: making one residue 7% smaller cut one cycle's a hundredfold, and giving fragments that differ only in H their own sizes, in place of one, moved some onsets by over 200 K, in several functionals alike. Growth counts as the film's where it's near its composition, the precursor doesn't go on depositing with its residues, and no one foreign solid stays favoured, with over one atom a nm² of its foreign elements on the face, through all the doses (in unlimited growth, the precursor's) of the last cycle, or of most of the last ones where they swing. One usually is after some dose, so a real film may be impure. Growth doesn't count as self-limited where a longer dose of the precursor, or of a co-reactant with Al or Zn, was found to raise the deposit steeply, to several layers. All four functionals put every checked deposition from a halide, a carbonyl or RuO4 too far uphill, by about half of its enthalpy's mean size, so a lack of growth, or etching, may be false even where they agree. This model missed our pass mark against published processes (70% of each outcome right, and temperatures within 50 K, better than guessing their median and 75% in order). So did an earlier version, whose cases guided its changes. It ran at its own doses, on flat faces, and is fitted to no case, but wasn't built blind to any. Growth counted, self-limited or not, at any temperature that the paper tried, unless one foreign solid stayed favoured. The figures are rev-vdW-DF2's. Its new cases are too few for a pass. Of 6 processes that grew the metal, it grew it in 3, but all of those are just old cases with one more dose. In 6 that grew an oxide or a nitride, it grew no metal, but nothing else either. For 7 precursors, its temperatures of decomposition were a mean 219 K from the published ones (42% of the absolute temperature; +162 K with its sign), or 120 K (23%; +40 K) if their carbon can become graphite, against 85 K for guessing their median. Many of the published ones are only upper bounds, and one is disputed. On the old cases, which are no test of the changes, it grew the metal in 19 of the 24 that did (RPBE in 4, and rev-vdW-DF2 in 2 if every adsorbate crowds every other), and wrongly in 3 of the 11 that didn't. It was off by 78 K (16%; +58 K) in 18 lowest reported temperatures of growth, against 47 K for guessing, and by 267 K (50%; +255 K) in 8 of decomposition, or 126 K (24%; +37 K) with graphite, against 86 K. Temperatures outside 50 to 650 °C count as those ends, and without graphite 9 of the 15 precursors didn't decompose below 650 °C. Most of the processes that grew the metal burn the ligands of Ru, Rh or Ir, and none confirms the model's growth from a chloride, or of a silicide or an aluminide. The model also missed our pass mark on published processes for Co, Cu, Ni, Pt, W and four nitrides, with no silicide or aluminide among them. They were listed beforehand, but the model was then changed after runs on closely related cycles, and a few weren't calculated. In rev-vdW-DF2 it grew the metal in 13 of 15 that did (7 if every adsorbate crowds every other, and 4 in RPBE), though two of those were only a Cu precursor's own decomposition. The count stayed at 13 until more of nitrogen's steps were added, which made it 14, but that came after these results had been seen, so the gain is no test. It grew the metal in just 2 of 12 more that had been set aside as poorer tests. It grew a conducting nitride in 2 of 10 that did, and only from 450 °C. Of 28 that gave an oxide, another nitride or nothing, it wrongly grew the conductor in 11 (4 with that crowding), and nothing in 14. With O₂ or O₃ as the only co-reactant, all 12 processes of Co, Cu, Ni and W really gave oxides, but it gave the metal in 7. It was off by a mean 122 K (23% of the absolute temperature; +89 K with its sign) in 11 lowest reported temperatures of growth, most of all on the nitrides, against 79 K for guessing their median. In 11 temperatures of decomposition, many only bounds and none on Cu or Ni, it was off by 264 K (51%; +264 K), or 135 K (26%; +84 K) with graphite, against 66 K. Those figures count as 650 °C the 2 that didn't grow below that, and the 7 that didn't decompose (1 with graphite)."], "members": [{"member": "C49-TiSi₂(021)", "note": "Any metal from the precursor by itself grows at this compound face's rates, though it would soon cover the face, so such growth may be false. The precursor's carbon has no sink in the model's main runs, so any that stays shuts the face, and limits the growth by assumption. A lack of deposition by the precursor alone, or a window's upper end, is therefore no sign that it's stable. In the other limit, if its carbon can also become graphite with no barrier, which may be too easy, the precursor alone first goes on depositing at 400 °C in rev-vdW-DF2. Only bare C atoms and chains become graphite, so any other fragments can jam the face, and delay that by over 100 K. ", "rev-vdW-DF2": 0.0, "r²SCAN+rVV10": 0.0, "optB88-vdW": 0.0, "RPBE": 0.0}, {"member": "C54-TiSi₂(111)", "note": "The precursor's carbon has no sink in the model's main runs, so any that stays shuts the face, and limits the growth by assumption. A lack of deposition by the precursor alone, or a window's upper end, is therefore no sign that it's stable. In the other limit, if its carbon can also become graphite with no barrier, which may be too easy, the precursor alone first goes on depositing at 425 °C in rev-vdW-DF2. Only bare C atoms and chains become graphite, so any other fragments can jam the face, and delay that by over 100 K. Near or below the simulated amounts of Si*, DFT's layers rebuild the face or react, so their saturation is unsure, and a real face may go on reacting.", "rev-vdW-DF2": 0.0, "r²SCAN+rVV10": 0.0, "optB88-vdW": 0.0, "RPBE": 0.0}, {"member": "C54-TiSi₂(131)", "note": "The precursor's carbon has no sink in the model's main runs, so any that stays shuts the face, and limits the growth by assumption. A lack of deposition by the precursor alone, or a window's upper end, is therefore no sign that it's stable. In the other limit, if its carbon can also become graphite with no barrier, which may be too easy, the precursor alone first goes on depositing at 325 °C in rev-vdW-DF2. Only bare C atoms and chains become graphite, so any other fragments can jam the face, and delay that by over 100 K. Near or below the simulated amounts of Si*, DFT's layers rebuild the face or react, so their saturation is unsure, and a real face may go on reacting.", "rev-vdW-DF2": 0.0, "r²SCAN+rVV10": 0.0, "optB88-vdW": 0.0, "RPBE": 0.0}, {"member": "TiSi(210)", "note": "The precursor's carbon has no sink in the model's main runs, so any that stays shuts the face, and limits the growth by assumption. A lack of deposition by the precursor alone, or a window's upper end, is therefore no sign that it's stable. In the other limit, if its carbon can also become graphite with no barrier, which may be too easy, the precursor alone first goes on depositing at 425 °C in rev-vdW-DF2. Only bare C atoms and chains become graphite, so any other fragments can jam the face, and delay that by over 100 K.", "rev-vdW-DF2": 0.0, "r²SCAN+rVV10": 0.0, "optB88-vdW": 0.0, "RPBE": 0.0}, {"member": "Ti₅Si₃(0001)", "note": "Any metal from the precursor by itself grows at this compound face's rates, though it would soon cover the face, so such growth may be false. The precursor's carbon has no sink in the model's main runs, so any that stays shuts the face, and limits the growth by assumption. A lack of deposition by the precursor alone, or a window's upper end, is therefore no sign that it's stable. In the other limit, if its carbon can also become graphite with no barrier, which may be too easy, the precursor alone still stops up to 650 °C in rev-vdW-DF2. Other residues, or fragments that don't reach bare C, can still shut the face, so that is no sign of stability either. ", "rev-vdW-DF2": 0.0, "r²SCAN+rVV10": 0.0, "optB88-vdW": 0.0, "RPBE": 0.0}], "agreement": {"margin": 25.0, "all methods but RPBE": {"on_each_member's_sign": {"agree": 0, "disagree": 0, "too_close_to_tell": 5}, "on_each_pair's_order": {"agree": 0, "disagree": 0, "too_close_to_tell": 10}}, "all methods": {"on_each_member's_sign": {"agree": 0, "disagree": 0, "too_close_to_tell": 5}, "on_each_pair's_order": {"agree": 0, "disagree": 0, "too_close_to_tell": 10}}, "r²SCAN+rVV10 against rev-vdW-DF2": {"on_each_member's_sign": {"agree": 0, "disagree": 0, "too_close_to_tell": 5}, "on_each_pair's_order": {"agree": 0, "disagree": 0, "too_close_to_tell": 10}, "mean_difference": 0.0, "mean_absolute_difference_as_percent_of_the_mean_size": null, "mean_absolute_difference_in_changes_between_members_as_percent_of_their_mean_size": null}, "optB88-vdW against rev-vdW-DF2": {"on_each_member's_sign": {"agree": 0, "disagree": 0, "too_close_to_tell": 5}, "on_each_pair's_order": {"agree": 0, "disagree": 0, "too_close_to_tell": 10}, "mean_difference": 0.0, "mean_absolute_difference_as_percent_of_the_mean_size": null, "mean_absolute_difference_in_changes_between_members_as_percent_of_their_mean_size": null}, "RPBE against rev-vdW-DF2": {"on_each_member's_sign": {"agree": 0, "disagree": 0, "too_close_to_tell": 5}, "on_each_pair's_order": {"agree": 0, "disagree": 0, "too_close_to_tell": 10}, "mean_difference": 0.0, "mean_absolute_difference_as_percent_of_the_mean_size": null, "mean_absolute_difference_in_changes_between_members_as_percent_of_their_mean_size": null}}}]}